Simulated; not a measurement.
{"material": "Fm-3m K₂Pt(110) on P-4m2 InGaAs₂(100) [zincblende (110)]", "family": "junctions of semiconductors and insulators", "design": {"substrate": "InGaAs2", "film": "K2Pt", "fit": 1}, "method": "One abrupt interface between two stoichiometric slabs in vacuum, at 0 K, with the film strained to the substrate. Indices are on the axes of each space group's standard setting. Each crystal was relaxed beforehand in r²SCAN+rVV10 in VASP. The learned potential PET-MAD ranked its faces and endings, and with D3 chose the arrangement, and but for magnetic metals and some other magnets set the film's thinning and inner displacements and each slab's far face, which DFT holds as they are. r²SCAN+rVV10 in our DFT code (PAW, 480 eV, dipole correction) relaxed up to 6 Å on each side of the interface, and the same atoms of each slab alone, for up to three pairs of endings. The values are those of the pair with the highest work of separation less the cost of its two cuts, which is the potential's less what the bare slabs gain in DFT. Band edges are those of the unstrained bulk crystals in HSE06, plus any spin–orbit shift from r²SCAN in VASP, lined up by the atoms' potentials in each slab's middle, and followed to the interface along any field there.", "check_against_measurements": {"summary": "The valence offsets were compared with published measurements on 103 pairs, whatever face was measured, and the conduction offsets on 40, many of them derived from measured gaps. They were 0.91 and 0.93 eV off (root mean square). Half of the valence offsets were within 0.38 eV, but 19 missed by over 1 eV, and the worst by 3.9 eV. Sorted afterwards, those with a face that is said to be made neutral by a partly filled plane, or with a warning of a field, did no better than predicting no change, and those with a gap of over 6 eV were about 1.2 eV off. The work and the dipole are unchecked. About a fifth of the library was added after this comparison: most of its magnets, ordered alloys and semimetals, every crystal of over 24 atoms, and those with Pr, Nd or a noble gas.", "properties": {"valence offset": {"bar": "missed, with a mean error in a change of 0.92 eV, against a bar of 0.35 and 1.76 for predicting no change", "least_change_taken_as_resolved": "0.95 eV"}, "conduction offset": {"bar": "missed, with a mean error in a change of 0.70 eV, against a bar of 0.35 and 1.42 for predicting no change", "least_change_taken_as_resolved": "0.95 eV"}}}, "known_limit": "Our DFT code often warns that a k-mesh, which is shifted off Γ, lacks the crystal's symmetry. For 107 bulk crystals with that warning, the HSE06 gaps were within 0.1 eV of VASP's. Its effect on the slabs is untested.", "warnings": ["Under this face, InGaAs₂'s ordered cell has planes with unlike shares of In and Ga, where a random alloy's are alike. So its bare levels and the values belong to this ordering and ending, and needn't be the alloy's.", "InGaAs₂ is a small ordered cell, which stands for a crystal whose mixed atoms are usually disordered. Its gap and band edges may differ from a random one's by a few tenths of an eV.", "Nothing tests how far the two crystals would react in time, or whether this interface could be grown. Other faces, endings or oxygen contents can give very different values."], "caution": "Some of these results are doubtful; see the notes after them.", "substrate": {"formula": "InGaAs2", "space_group": "P-4m2", "lattice_lengths_A": [4.129, 4.129, 5.929], "face": "(100)", "cells_in_the_ending": 1, "outer_planes_before_relaxing": "GaAs, InAs at 2.1 Å", "on_the_relaxed_bare_face": "each element's outermost atom lies at a depth of 0.0 Å for As, 0.8 Å for Ga and 2.2 Å for In", "hse06_gap_eV": 0.56, "r2scan_rvv10_gap_without_spin_orbit_coupling_eV": 0.33, "spin_orbit_coupling_included": true, "bare_ionisation_energy_eV": 5.18, "bare_electron_affinity_eV": 4.62}, "film": {"formula": "K2Pt", "space_group": "Fm-3m", "lattice_lengths_A": [7.495, 7.495, 7.495], "face": "(110)", "cells_in_the_ending": 1, "outer_planes_before_relaxing": "K₂Pt, K₂Pt at 2.6 Å", "on_the_relaxed_bare_face": "each element's outermost atom lies at a depth of 0.0 Å for K and 0.2 Å for Pt", "note": "The lattice lengths are the unstrained crystal's, and the bare levels the strained film's.", "hse06_gap_eV": 1.82, "r2scan_rvv10_gap_without_spin_orbit_coupling_eV": 1.55, "spin_orbit_coupling_included": true, "bare_ionisation_energy_eV": 3.54, "bare_electron_affinity_eV": 1.72}, "fit": "2 cells of K₂Pt(110) on 3 of InGaAs₂(100), with [001] along [011], in 73.4 Å² and 126 atoms; the film is strained by −3.1% and −4.6% in the plane and +3.8% along its normal", "values": {"valence_offset_eV": -0.99, "conduction_offset_eV": 0.28, "work_of_separation_J_per_m2": 1.06, "shortest_distance_across_A": 2.45, "interface_dipole_eV": -2.62, "alignment": "straddling (type I), with the lower conduction edge in InGaAs₂ and the higher valence edge in InGaAs₂"}, "standard_errors": {}, "definitions": {"valence_offset_eV": "The film's valence edge less the substrate's.", "conduction_offset_eV": "The film's conduction edge less the substrate's.", "work_of_separation_J_per_m2": "The energy to part the interface into two relaxed slabs, with the film still strained.", "shortest_distance_across_A": "The shortest distance between an atom of the substrate and one of the film.", "interface_dipole_eV": "How far joining raises the film's levels against the substrate's, from where a common vacuum level puts them."}, "search": ["the learned potential PET-MAD, with D3's dispersion, relaxed 32 placings of 2 pairs of endings, and has a work of separation of 0.98 J/m² for this one", "InGaAs₂ ends, before relaxing and in one cell of its face, in GaAs, InAs at 2.1 Å", "K₂Pt ends, before relaxing and in one cell of its face, in K₂Pt, K₂Pt at 2.6 Å", "InGaAs₂'s indices are on its ordered cell's axes, and its (100) is the (110) face of its parent zincblende"], "other_endings": ["in the same DFT with InGaAs₂ ending in InAs, GaAs at 2.1 Å, which ranks 0.10 J/m² behind: valence offset −0.85 eV, conduction offset +0.41 eV, dipole −2.25 eV and work of separation 0.96 J/m², with a bare ionisation energy of 4.94 eV for InGaAs₂ and Pt–As nearest across (its joined cell's furthest atom, of Pt, moved 0.91 Å)"], "bonding": "shortest distance across 2.45 Å (Pt–Ga, the film's atom first); contacts within 1.17 times their covalent radii and 0.7 Å of both atoms' shortest: Pt–Ga 2.7 per nm² at 2.45–2.47 Å, Pt–As 2.7 per nm² at 2.48–2.64 Å, Pt–In 1.4 per nm² at 2.92 Å, K–As 6.8 per nm² at 3.10–3.60 Å, K–Ga 2.7 per nm² at 3.41–3.61 Å", "structure": {"cell_A": [[4.129, 5.929, 0.0], [-8.257, 5.929, 0.0], [0.0, 0.0, 60.48]], "symbols": "In As Ga As In As Ga As In As Ga As In As Ga As In As Ga As In As Ga As In As Ga As In As Ga As In As Ga As In As Ga As In As Ga As In As Ga As In As Ga As In As Ga As In As Ga As In As Ga As In As Ga As In As Ga As K K Pt K K Pt K K Pt K K Pt K K Pt K K Pt K K Pt K K Pt K K Pt K K Pt K K Pt K K Pt K K Pt K K Pt K K Pt K K Pt K K Pt K K Pt", "substrate_atoms": 72, "positions_from_the_learned_potential_A": [[-4.13, 5.51, 7.42], [-2.07, 10.03, 6.78], [-2.06, 8.91, 8.98], [-4.13, 7.53, 9.02], [-4.13, 5.92, 11.12], [-2.06, 10.24, 11.09], [-2.06, 8.89, 13.16], [-4.13, 7.53, 13.16], [-4.13, 5.93, 15.23], [-2.06, 10.26, 15.23], [-2.06, 8.89, 17.29], [-4.13, 7.53, 17.29], [-4.13, 5.93, 19.36], [-2.06, 10.26, 19.36], [-2.06, 8.89, 21.42], [-4.13, 7.53, 21.42], [-4.13, 5.93, 23.49], [-2.06, 10.26, 23.49], [-2.08, 8.93, 25.56], [-4.12, 7.52, 25.56], [-4.16, 6.02, 27.69], [-2.06, 10.31, 27.65], [-1.98, 8.63, 29.42], [-4.03, 7.42, 29.87], [-4.13, 11.44, 7.42], [2.06, 4.1, 6.78], [2.07, 2.98, 8.98], [0.0, 1.6, 9.02], [-4.13, 11.85, 11.12], [2.06, 4.31, 11.09], [2.06, 2.96, 13.16], [0.0, 1.6, 13.16], [0.0, 0.0, 15.23], [2.06, 4.33, 15.23], [2.06, 2.96, 17.29], [0.0, 1.6, 17.29], [0.0, 0.0, 19.36], [2.06, 4.33, 19.36], [2.06, 2.96, 21.42], [0.0, 1.6, 21.42], [0.0, 0.0, 23.49], [2.06, 4.33, 23.49], [-6.21, 8.84, 25.5], [-0.0, 1.51, 25.66], [4.06, 5.91, 27.9], [2.08, 4.22, 27.56], [-5.93, 9.19, 29.85], [-0.02, 1.71, 30.08], [-0.01, 5.51, 7.42], [-2.07, 4.1, 6.78], [-2.06, 2.98, 8.98], [0.0, 7.53, 9.02], [0.0, 5.92, 11.12], [-2.06, 4.31, 11.09], [-2.06, 2.96, 13.16], [0.0, 7.53, 13.16], [-0.0, 5.93, 15.23], [-2.06, 4.33, 15.23], [-2.06, 2.96, 17.29], [0.0, 7.53, 17.29], [-0.0, 5.93, 19.36], [-2.06, 4.33, 19.36], [-2.06, 2.96, 21.42], [0.0, 7.53, 21.42], [-0.0, 5.93, 23.49], [-2.06, 4.33, 23.49], [-2.03, 2.93, 25.49], [-0.01, 7.56, 25.54], [0.12, 5.9, 27.54], [-2.06, 4.42, 27.47], [-2.01, 2.6, 29.01], [0.14, 7.39, 29.76], [-6.34, 5.42, 53.7], [-4.29, 8.45, 53.7], [-1.19, 8.41, 53.55], [-2.18, 6.97, 50.9], [-4.33, 3.94, 50.91], [-5.32, 6.94, 50.99], [-6.31, 5.49, 48.19], [-4.33, 8.39, 48.19], [-1.19, 8.42, 48.19], [-2.18, 6.97, 45.44], [-4.33, 3.94, 45.44], [-5.32, 6.94, 45.44], [-6.31, 5.49, 42.69], [-4.33, 8.39, 42.69], [-1.19, 8.42, 42.69], [-2.18, 6.97, 39.94], [-4.33, 3.94, 39.94], [-5.32, 6.94, 39.94], [-6.31, 5.49, 37.19], [-4.33, 8.39, 37.18], [-1.19, 8.42, 37.19], [-2.06, 6.92, 34.39], [-4.35, 4.1, 34.54], [-5.27, 7.04, 34.55], [-6.03, 5.73, 31.48], [-3.98, 9.03, 32.51], [-1.03, 8.66, 31.73], [-2.21, 2.46, 53.7], [-0.16, 5.48, 53.7], [2.94, 5.45, 53.55], [1.95, 4.01, 50.9], [-0.2, 0.97, 50.91], [-1.19, 3.97, 50.99], [-2.18, 2.52, 48.19], [-0.2, 5.42, 48.19], [2.94, 5.46, 48.19], [1.95, 4.0, 45.44], [-0.2, 0.98, 45.44], [-1.19, 3.97, 45.44], [-2.18, 2.52, 42.69], [-0.2, 5.42, 42.69], [2.94, 5.46, 42.69], [1.95, 4.0, 39.94], [-0.2, 0.98, 39.94], [-1.19, 3.97, 39.94], [-2.18, 2.52, 37.19], [-0.2, 5.42, 37.18], [2.94, 5.46, 37.19], [1.8, 4.06, 34.36], [-0.01, 0.96, 34.55], [-1.21, 3.92, 34.46], [1.71, 7.64, 32.5], [-0.77, 4.82, 31.28], [3.06, 5.44, 30.71]], "relaxed_positions_A": [[-4.13, 5.51, 7.42], [-2.07, 10.03, 6.78], [-2.06, 8.91, 8.98], [-4.13, 7.53, 9.02], [-4.13, 5.92, 11.12], [-2.06, 10.24, 11.09], [-2.06, 8.89, 13.16], [-4.13, 7.53, 13.16], [-4.13, 5.93, 15.23], [-2.06, 10.26, 15.23], [-2.06, 8.89, 17.29], [-4.13, 7.53, 17.29], [-4.13, 5.93, 19.36], [-2.06, 10.26, 19.36], [-2.06, 8.89, 21.42], [-4.13, 7.53, 21.42], [-4.13, 5.93, 23.49], [-2.06, 10.26, 23.49], [-2.07, 8.92, 25.56], [-4.11, 7.52, 25.55], [-4.13, 5.99, 27.67], [-2.04, 10.28, 27.66], [-1.92, 8.6, 29.45], [-4.01, 7.43, 29.84], [-4.13, 11.44, 7.42], [2.06, 4.1, 6.78], [2.07, 2.98, 8.98], [0.0, 1.6, 9.02], [-4.13, 11.85, 11.12], [2.06, 4.31, 11.09], [2.06, 2.96, 13.16], [0.0, 1.6, 13.16], [0.0, 0.0, 15.23], [2.06, 4.33, 15.23], [2.06, 2.96, 17.29], [0.0, 1.6, 17.29], [0.0, 0.0, 19.36], [2.06, 4.33, 19.36], [2.06, 2.96, 21.42], [0.0, 1.6, 21.42], [0.0, 0.0, 23.49], [2.06, 4.33, 23.49], [-6.2, 8.83, 25.5], [0.01, 1.51, 25.67], [4.08, 5.9, 27.92], [2.1, 4.23, 27.53], [-5.89, 9.25, 29.84], [0.05, 1.75, 30.13], [-0.01, 5.51, 7.42], [-2.07, 4.1, 6.78], [-2.06, 2.98, 8.98], [0.0, 7.53, 9.02], [0.0, 5.92, 11.12], [-2.06, 4.31, 11.09], [-2.06, 2.96, 13.16], [0.0, 7.53, 13.16], [0.0, 5.93, 15.23], [-2.06, 4.33, 15.23], [-2.06, 2.96, 17.29], [0.0, 7.53, 17.29], [0.0, 5.93, 19.36], [-2.06, 4.33, 19.36], [-2.06, 2.96, 21.42], [0.0, 7.53, 21.42], [0.0, 5.93, 23.49], [-2.06, 4.33, 23.49], [-2.02, 2.93, 25.49], [0.0, 7.56, 25.54], [0.13, 5.9, 27.55], [-2.03, 4.4, 27.49], [-1.95, 2.53, 29.01], [0.21, 7.34, 29.8], [-6.35, 5.45, 53.74], [-4.3, 8.48, 53.74], [-1.2, 8.44, 53.59], [-2.19, 7.0, 50.94], [-4.34, 3.96, 50.95], [-5.33, 6.96, 51.03], [-6.32, 5.51, 48.23], [-4.34, 8.41, 48.23], [-1.2, 8.45, 48.23], [-2.2, 7.0, 45.48], [-4.34, 3.97, 45.48], [-5.33, 6.97, 45.48], [-6.32, 5.51, 42.73], [-4.34, 8.41, 42.73], [-1.2, 8.45, 42.73], [-2.2, 7.0, 39.98], [-4.34, 3.97, 39.98], [-5.33, 6.97, 39.98], [-6.32, 5.51, 37.22], [-4.34, 8.41, 37.22], [-1.2, 8.45, 37.23], [-2.08, 6.96, 34.51], [-4.37, 4.15, 34.6], [-5.28, 7.08, 34.58], [-6.01, 5.72, 31.47], [-3.98, 8.99, 32.51], [-1.0, 8.65, 31.74], [-2.22, 2.49, 53.74], [-0.17, 5.51, 53.74], [2.92, 5.48, 53.59], [1.94, 4.03, 50.94], [-0.21, 1.0, 50.95], [-1.21, 4.0, 51.03], [-2.2, 2.55, 48.23], [-0.21, 5.45, 48.23], [2.92, 5.48, 48.23], [1.93, 4.03, 45.48], [-0.21, 1.0, 45.48], [-1.2, 4.0, 45.48], [-2.2, 2.55, 42.73], [-0.21, 5.45, 42.73], [2.92, 5.48, 42.73], [1.93, 4.03, 39.98], [-0.21, 1.0, 39.98], [-1.2, 4.0, 39.98], [-2.2, 2.55, 37.22], [-0.21, 5.45, 37.22], [2.92, 5.48, 37.23], [1.74, 4.09, 34.29], [0.01, 0.97, 34.54], [-1.26, 3.93, 34.48], [1.74, 7.61, 32.5], [-1.59, 5.12, 31.2], [3.19, 5.48, 30.66]], "largest_force_eV_per_A": 0.079}, "notes_on_the_results": {"warnings": ["The joined cell has rearranged, moving an atom of K in K₂Pt by 1.5 Å, and another search could end elsewhere.", "The crystals have begun to react or mix, and the values include that. These atoms have lost at least half of their shortest bonds to their own crystal, and are bonded to the other: 1 Pt of K₂Pt (from K to Ga)."]}, "run_times": ["structure search with the learned potential PET-MAD and D3 (126 atoms): 182 s on 16 vCPUs (AMD EPYC).", "r²SCAN+rVV10 potentials and edges of a bulk crystal in our DFT code, 2 runs (3 to 4 atoms): 6 to 7 s each on 16 vCPUs (AMD EPYC).", "HSE06 band edges of a bulk crystal in our DFT code, 2 runs (3 to 4 atoms): 7 s each on 16 vCPUs (AMD EPYC).", "r²SCAN+rVV10 relaxation of a slab in our DFT code, 5 runs (54 to 126 atoms): 48 to 579 s each on 16 vCPUs (AMD EPYC, Intel Xeon).", "r²SCAN+rVV10 single point of a slab in our DFT code, 5 runs (54 to 126 atoms): 54 to 269 s each on 16 vCPUs (AMD EPYC, Intel Xeon)."]}